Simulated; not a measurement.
{"formula": "KMo2P3O14", "space_group": "P2_1", "property": "orbital make-up of the electronic states", "method": {"name": "r²SCAN, with Löwdin's projections of the states", "program": "our DFT code", "known_error": "In our tests on 61 crystals, our DFT code and VASP agreed within 0.05 eV on a centre and 1 point on a share nine times in ten, but another choice of orbitals often changes a share by 10 to 60% of itself, and typically moves a centre by 0.1 eV, or by 0.3 for an early metal's d and 0.7 for a metal's p."}, "notes": ["Our DFT code projects the states on free atoms' orbitals, made orthogonal by Löwdin's method, and our own script averages over energy, so counts and shares are approximate.", "A shell's centre is the mean energy of the middle 80% of its filled states, over all its element's atoms, and its marks are the means around their 10% and 90% points. Its count includes its share of the bonds, so a formally empty shell has one too.", "What a shell has below the lowest energy that is counted, as in the 2s bands of N, O and F, is left out, so its count can be short.", "Energies are from the valence-band top, and states are counted down to −12 eV, or −17 for K 3p. A shell may have gaps between its marks, so its centre is a mean and needn't be a level. Weight in a distant band can pull a mark far out, and the centre too.", "The shares of the highest filled and the lowest empty state are means over any states that are degenerate with them. Those within 0.3 eV can differ, since a flatter band nearby can outweigh that state.", "The rest of the states lies in shells that aren't named, such as most elements' outer s, or in no orbital, as between the atoms. Most metals' empty p shells aren't projected on, so their neighbours' counts and shares take in part of that weight.", "The remaining notes are on the crystal's structure and ground state.", "In a wide-gap oxide of Ti, V, Nb, Ta, Mo or W, the gap in r²SCAN is typically 0 to 15% below the measured edge of absorption, by our tests."], "structure": {"cell": {"a": 8.177, "b": 6.308, "c": 11.752, "beta": 96.36}, "sites": [["K", "2a", 0.1408, 0.0003, 0.2563], ["Mo", "2a", 0.2235, 0.3924, 0.0284], ["Mo", "2a", 0.2239, 0.6292, 0.5211], ["P", "2a", 0.3519, 0.8826, 0.9986], ["P", "2a", 0.3635, 0.1195, 0.5691], ["P", "2a", 0.432, 0.8533, 0.7632], ["O", "2a", 0.0666, 0.3746, 0.11], ["O", "2a", 0.0622, 0.6463, 0.5989], ["O", "2a", 0.13, 0.4148, 0.8932], ["O", "2a", 0.1337, 0.6172, 0.3845], ["O", "2a", 0.2581, 0.9454, 0.5073], ["O", "2a", 0.2571, 0.0786, 0.028], ["O", "2a", 0.2688, 0.6993, 0.0549], ["O", "2a", 0.269, 0.3261, 0.5526], ["O", "2a", 0.3167, 0.8461, 0.8639], ["O", "2a", 0.3723, 0.0726, 0.7042], ["O", "2a", 0.3915, 0.3642, 0.1892], ["O", "2a", 0.3886, 0.677, 0.6812], ["O", "2a", 0.4649, 0.6258, 0.4615], ["O", "2a", 0.4667, 0.3972, 0.9664]], "relaxed_in": "r²SCAN", "starting_structure": "a guess, made by putting other elements into another crystal's structure, and relaxing or resizing it with learned potentials"}, "values": {"filled_shells": {"K 3p": {"electrons_per_atom": 6.0, "centre_eV": -10.82, "lower_mark_eV": -10.9, "upper_mark_eV": -10.8}, "Mo 4d": {"electrons_per_atom": 3.4, "centre_eV": -3.79, "lower_mark_eV": -6.4, "upper_mark_eV": -2.1}, "P 3p": {"electrons_per_atom": 1.1, "centre_eV": -5.63, "lower_mark_eV": -9.3, "upper_mark_eV": -2.0}, "O 2p": {"electrons_per_atom": 4.9, "centre_eV": -2.75, "lower_mark_eV": -6.6, "upper_mark_eV": -0.6}}, "shares_within_0.3_eV_of_the_valence_band_top_percent": {"O 2p": 98, "the rest": 1}, "shares_within_0.3_eV_of_the_conduction_band_bottom_percent": {"Mo 4d": 60, "O 2p": 33, "P 3p": 2, "the rest": 5}, "shares_of_the_highest_filled_state_percent": {"O 2p": 99, "the rest": 1}, "shares_of_the_lowest_empty_state_percent": {"Mo 4d": 61, "O 2p": 31, "P 3p": 3, "the rest": 6}}, "ground_state": {"method": "r²SCAN", "program": "our DFT code", "energy_above_hull_meV_per_atom": 0, "magnetic_order": "none"}, "notes_on_the_results": {"notes": ["The highest energy at which K 3p holds most of the states is −10.79 eV, with no empty range between that and the next filled states."]}, "run_times": {"this_property": ["Our DFT code, r²SCAN single point with density of states (40 atoms, 36 k-points, 315-point k-mesh for the density of states): 5.5 min on 16 vCPUs (Intel Xeon)."]}}